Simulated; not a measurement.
{"series": "Selective deposition: each precursor on a layer of Hhfac [hexafluoroacetylacetone (enol)] on amorphous Al₂O₃ with 7.2 OH per nm²", "what_changes": "the precursor", "about": "These values are gathered from the members' own records, and the series may have further members that aren't given here. A pair of members is compared in the methods that have both. The methods disagree on it if two put it in opposite orders, each by more than any stated margin, and it's otherwise too close to tell if one is within that margin. Signs are counted likewise. A percentage is null where the mean size is within the margin. Agreement between methods doesn't show that they're right.", "quantities": [{"quantity": "the whole precursor's adsorption energy on the full layer, in eV", "methods_and_checks": ["Plane-wave PAW DFT on slabs in the DFT code. Learned potentials proposed the structures, r²SCAN+rVV10 converged them, and any other method is a single point on those. Energies have no zero-point terms. Each member has the fastest of its searched reactions, by transition-state theory at 250 °C and 10 Pa, so the sort can change along the series. A product can fall back until its by-product leaves, or until a further step uses it up, which is assumed to take a second. An H atom that splits off an arriving molecule on a metal is assumed not to return. The layer is one packing in a small periodic cell, on an ideal slab, and a missing molecule repeats in every cell. A real layer has a range of gaps, and boundaries and dirt, and can spread aside to make room. A co-reactant can also change it, as by hydrolysing a silane's remaining ligands. So these numbers don't say whether a real film grows. No barrier in a layer has been checked against a measurement. Forty cases on layers were searched again, from another seed and with twice the effort. In r²SCAN+rVV10, 76 bound states moved by 0.06 eV on average (5% of the binding), and three were lower by 0.2 to 0.9 eV. 126 reactions' tops moved by 0.15 eV (13% of their mean distance from the gas's level): 12 were lower by 0.2 to 1.3 eV, and 14 higher by 0.2 to 1.0. So the fastest rate at 250 °C moved over a hundredfold on 17 of 75 faces. Both searches share their potentials and their rules for sites, and can miss the same path. These are calculated steps on ideal slabs, and no forecast of whether or where a film grows, even where the methods agree. A rule that we built on such steps called 22 of 50 published cases of selective deposition rightly (44%), where always saying “no selectivity” gets 25."], "members": [{"member": "Mo(CO)₆ [hexacarbonylmolybdenum]", "r²SCAN+rVV10": -0.55, "rev-vdW-DF2": -0.41, "optB88-vdW": -0.69, "HSE06-D3(BJ)": -0.44}, {"member": "MoCl₅ [molybdenum pentachloride]", "r²SCAN+rVV10": -0.5, "rev-vdW-DF2": -0.4, "optB88-vdW": -0.65, "HSE06-D3(BJ)": -0.46}, {"member": "MoO₂Cl₂ [dichlorodioxomolybdenum]", "r²SCAN+rVV10": -0.49, "rev-vdW-DF2": -0.36, "optB88-vdW": -0.58, "HSE06-D3(BJ)": -0.45, "ωB97M-V": -0.47}], "agreement": {"margin": 0.1, "all methods": {"on_each_member's_sign": {"agree": 3, "disagree": 0}, "on_each_pair's_order": {"agree": 0, "disagree": 0, "too_close_to_tell": 3}}, "rev-vdW-DF2 against r²SCAN+rVV10": {"on_each_member's_sign": {"agree": 3, "disagree": 0}, "on_each_pair's_order": {"agree": 0, "disagree": 0, "too_close_to_tell": 3}, "mean_difference": 0.123, "mean_absolute_difference_as_percent_of_the_mean_size": 24.0, "mean_absolute_difference_in_changes_between_members_as_percent_of_their_mean_size": null}, "optB88-vdW against r²SCAN+rVV10": {"on_each_member's_sign": {"agree": 3, "disagree": 0}, "on_each_pair's_order": {"agree": 0, "disagree": 0, "too_close_to_tell": 3}, "mean_difference": -0.127, "mean_absolute_difference_as_percent_of_the_mean_size": 24.7, "mean_absolute_difference_in_changes_between_members_as_percent_of_their_mean_size": null}, "HSE06-D3(BJ) against r²SCAN+rVV10": {"on_each_member's_sign": {"agree": 3, "disagree": 0}, "on_each_pair's_order": {"agree": 0, "disagree": 0, "too_close_to_tell": 3}, "mean_difference": 0.0633, "mean_absolute_difference_as_percent_of_the_mean_size": 12.3, "mean_absolute_difference_in_changes_between_members_as_percent_of_their_mean_size": null}}}, {"quantity": "the energy of the fastest reaction's top on the full layer, from the reactants, in eV", "methods_and_checks": ["Plane-wave PAW DFT on slabs in the DFT code. Learned potentials proposed the structures, r²SCAN+rVV10 converged them, and any other method is a single point on those. Energies have no zero-point terms. Each member has the fastest of its searched reactions, by transition-state theory at 250 °C and 10 Pa, so the sort can change along the series. A product can fall back until its by-product leaves, or until a further step uses it up, which is assumed to take a second. An H atom that splits off an arriving molecule on a metal is assumed not to return. The layer is one packing in a small periodic cell, on an ideal slab, and a missing molecule repeats in every cell. A real layer has a range of gaps, and boundaries and dirt, and can spread aside to make room. A co-reactant can also change it, as by hydrolysing a silane's remaining ligands. So these numbers don't say whether a real film grows. No barrier in a layer has been checked against a measurement. Forty cases on layers were searched again, from another seed and with twice the effort. In r²SCAN+rVV10, 76 bound states moved by 0.06 eV on average (5% of the binding), and three were lower by 0.2 to 0.9 eV. 126 reactions' tops moved by 0.15 eV (13% of their mean distance from the gas's level): 12 were lower by 0.2 to 1.3 eV, and 14 higher by 0.2 to 1.0. So the fastest rate at 250 °C moved over a hundredfold on 17 of 75 faces. Both searches share their potentials and their rules for sites, and can miss the same path. These are calculated steps on ideal slabs, and no forecast of whether or where a film grows, even where the methods agree. A rule that we built on such steps called 22 of 50 published cases of selective deposition rightly (44%), where always saying “no selectivity” gets 25."], "members": [{"member": "Mo(CO)₆ [hexacarbonylmolybdenum]", "note": "[C₅HF₆O₂]* + Mo(CO)₆ → [C₅HF₆O₂]Mo(CO)₅* + CO, where the inhibitor's group is in square brackets. Its top is a constrained structure, and no saddle.", "r²SCAN+rVV10": 1.39, "rev-vdW-DF2": 1.47, "optB88-vdW": 1.23, "HSE06-D3(BJ)": 1.52}, {"member": "MoCl₅ [molybdenum pentachloride]", "note": "MoCl₅ → MoCl₄* + Cl*. Its product has a MoOCl₄ with no bond to the face or the layer. Whether that would stay wasn't calculated. Somewhere on its path other bonds changed too, or an inhibitor was pushed up.", "r²SCAN+rVV10": 1.3, "rev-vdW-DF2": 1.72, "optB88-vdW": 1.38, "HSE06-D3(BJ)": 1.61}, {"member": "MoO₂Cl₂ [dichlorodioxomolybdenum]", "note": "O–H* + MoO₂Cl₂ → O–MoO₂Cl* + HCl.", "r²SCAN+rVV10": 0.68, "rev-vdW-DF2": 1.19, "optB88-vdW": 0.89, "HSE06-D3(BJ)": 1.0, "ωB97M-V": 0.67}], "agreement": {"margin": 0.1, "all methods": {"on_each_member's_sign": {"agree": 3, "disagree": 0}, "on_each_pair's_order": {"agree": 2, "disagree": 0, "too_close_to_tell": 1}}, "rev-vdW-DF2 against r²SCAN+rVV10": {"on_each_member's_sign": {"agree": 3, "disagree": 0}, "on_each_pair's_order": {"agree": 2, "disagree": 0, "too_close_to_tell": 1}, "mean_difference": 0.337, "mean_absolute_difference_as_percent_of_the_mean_size": 30.0, "mean_absolute_difference_in_changes_between_members_as_percent_of_their_mean_size": 60.6}, "optB88-vdW against r²SCAN+rVV10": {"on_each_member's_sign": {"agree": 3, "disagree": 0}, "on_each_pair's_order": {"agree": 2, "disagree": 0, "too_close_to_tell": 1}, "mean_difference": 0.0433, "mean_absolute_difference_as_percent_of_the_mean_size": 13.4, "mean_absolute_difference_in_changes_between_members_as_percent_of_their_mean_size": 52.1}, "HSE06-D3(BJ) against r²SCAN+rVV10": {"on_each_member's_sign": {"agree": 3, "disagree": 0}, "on_each_pair's_order": {"agree": 2, "disagree": 0, "too_close_to_tell": 1}, "mean_difference": 0.253, "mean_absolute_difference_as_percent_of_the_mean_size": 22.6, "mean_absolute_difference_in_changes_between_members_as_percent_of_their_mean_size": 26.8}}}, {"quantity": "the whole precursor's adsorption energy on the layer with one molecule missing, in eV", "methods_and_checks": ["Plane-wave PAW DFT on slabs in the DFT code. Learned potentials proposed the structures, r²SCAN+rVV10 converged them, and any other method is a single point on those. Energies have no zero-point terms. Each member has the fastest of its searched reactions, by transition-state theory at 250 °C and 10 Pa, so the sort can change along the series. A product can fall back until its by-product leaves, or until a further step uses it up, which is assumed to take a second. An H atom that splits off an arriving molecule on a metal is assumed not to return. The layer is one packing in a small periodic cell, on an ideal slab, and a missing molecule repeats in every cell. A real layer has a range of gaps, and boundaries and dirt, and can spread aside to make room. A co-reactant can also change it, as by hydrolysing a silane's remaining ligands. So these numbers don't say whether a real film grows. No barrier in a layer has been checked against a measurement. Forty cases on layers were searched again, from another seed and with twice the effort. In r²SCAN+rVV10, 76 bound states moved by 0.06 eV on average (5% of the binding), and three were lower by 0.2 to 0.9 eV. 126 reactions' tops moved by 0.15 eV (13% of their mean distance from the gas's level): 12 were lower by 0.2 to 1.3 eV, and 14 higher by 0.2 to 1.0. So the fastest rate at 250 °C moved over a hundredfold on 17 of 75 faces. Both searches share their potentials and their rules for sites, and can miss the same path. These are calculated steps on ideal slabs, and no forecast of whether or where a film grows, even where the methods agree. A rule that we built on such steps called 22 of 50 published cases of selective deposition rightly (44%), where always saying “no selectivity” gets 25."], "members": [{"member": "Mo(CO)₆ [hexacarbonylmolybdenum]", "r²SCAN+rVV10": -0.61, "rev-vdW-DF2": -0.35, "optB88-vdW": -0.71, "HSE06-D3(BJ)": -0.39, "ωB97M-V": -0.59}, {"member": "MoCl₅ [molybdenum pentachloride]", "r²SCAN+rVV10": -1.02, "rev-vdW-DF2": -0.57, "optB88-vdW": -0.96, "HSE06-D3(BJ)": -0.85}, {"member": "MoO₂Cl₂ [dichlorodioxomolybdenum]", "r²SCAN+rVV10": -0.81, "rev-vdW-DF2": -0.48, "optB88-vdW": -0.77, "HSE06-D3(BJ)": -0.61, "ωB97M-V": -0.74}], "agreement": {"margin": 0.1, "all methods": {"on_each_member's_sign": {"agree": 3, "disagree": 0}, "on_each_pair's_order": {"agree": 1, "disagree": 0, "too_close_to_tell": 2}}, "rev-vdW-DF2 against r²SCAN+rVV10": {"on_each_member's_sign": {"agree": 3, "disagree": 0}, "on_each_pair's_order": {"agree": 2, "disagree": 0, "too_close_to_tell": 1}, "mean_difference": 0.347, "mean_absolute_difference_as_percent_of_the_mean_size": 42.6, "mean_absolute_difference_in_changes_between_members_as_percent_of_their_mean_size": 46.3}, "optB88-vdW against r²SCAN+rVV10": {"on_each_member's_sign": {"agree": 3, "disagree": 0}, "on_each_pair's_order": {"agree": 2, "disagree": 0, "too_close_to_tell": 1}, "mean_difference": 0.0, "mean_absolute_difference_as_percent_of_the_mean_size": 8.2, "mean_absolute_difference_in_changes_between_members_as_percent_of_their_mean_size": 39.0}, "HSE06-D3(BJ) against r²SCAN+rVV10": {"on_each_member's_sign": {"agree": 3, "disagree": 0}, "on_each_pair's_order": {"agree": 3, "disagree": 0}, "mean_difference": 0.197, "mean_absolute_difference_as_percent_of_the_mean_size": 24.2, "mean_absolute_difference_in_changes_between_members_as_percent_of_their_mean_size": 12.2}, "ωB97M-V against r²SCAN+rVV10": {"on_each_member's_sign": {"agree": 2, "disagree": 0}, "on_each_pair's_order": {"agree": 1, "disagree": 0}, "mean_difference": 0.045, "mean_absolute_difference_as_percent_of_the_mean_size": 6.3, "mean_absolute_difference_in_changes_between_members_as_percent_of_their_mean_size": 25.0}}}, {"quantity": "the energy of the fastest reaction's top on the layer with one molecule missing, from the reactants, in eV", "methods_and_checks": ["Plane-wave PAW DFT on slabs in the DFT code. Learned potentials proposed the structures, r²SCAN+rVV10 converged them, and any other method is a single point on those. Energies have no zero-point terms. Each member has the fastest of its searched reactions, by transition-state theory at 250 °C and 10 Pa, so the sort can change along the series. A product can fall back until its by-product leaves, or until a further step uses it up, which is assumed to take a second. An H atom that splits off an arriving molecule on a metal is assumed not to return. The layer is one packing in a small periodic cell, on an ideal slab, and a missing molecule repeats in every cell. A real layer has a range of gaps, and boundaries and dirt, and can spread aside to make room. A co-reactant can also change it, as by hydrolysing a silane's remaining ligands. So these numbers don't say whether a real film grows. No barrier in a layer has been checked against a measurement. Forty cases on layers were searched again, from another seed and with twice the effort. In r²SCAN+rVV10, 76 bound states moved by 0.06 eV on average (5% of the binding), and three were lower by 0.2 to 0.9 eV. 126 reactions' tops moved by 0.15 eV (13% of their mean distance from the gas's level): 12 were lower by 0.2 to 1.3 eV, and 14 higher by 0.2 to 1.0. So the fastest rate at 250 °C moved over a hundredfold on 17 of 75 faces. Both searches share their potentials and their rules for sites, and can miss the same path. These are calculated steps on ideal slabs, and no forecast of whether or where a film grows, even where the methods agree. A rule that we built on such steps called 22 of 50 published cases of selective deposition rightly (44%), where always saying “no selectivity” gets 25."], "members": [{"member": "Mo(CO)₆ [hexacarbonylmolybdenum]", "note": "[C₅HF₆O₂]* + Mo(CO)₆ → [C₅HF₆O₂]Mo(CO)₅* + CO, where the inhibitor's group is in square brackets.", "r²SCAN+rVV10": 1.11, "rev-vdW-DF2": 1.53, "optB88-vdW": 1.09, "HSE06-D3(BJ)": 1.42, "ωB97M-V": 0.99}, {"member": "MoCl₅ [molybdenum pentachloride]", "note": "O–H* + MoCl₅ → O–MoCl₄* + HCl. Somewhere on its path other bonds changed too, or an inhibitor was pushed up.", "r²SCAN+rVV10": -0.41, "rev-vdW-DF2": 0.05, "optB88-vdW": -0.32, "HSE06-D3(BJ)": -0.24}, {"member": "MoO₂Cl₂ [dichlorodioxomolybdenum]", "note": "O–H* + MoO₂Cl₂ → O–MoO₂Cl* + HCl.", "r²SCAN+rVV10": -0.17, "rev-vdW-DF2": 0.21, "optB88-vdW": -0.05, "HSE06-D3(BJ)": 0.05, "ωB97M-V": 0.01}], "agreement": {"margin": 0.1, "all methods": {"on_each_member's_sign": {"agree": 1, "disagree": 1, "too_close_to_tell": 1}, "on_each_pair's_order": {"agree": 3, "disagree": 0}}, "rev-vdW-DF2 against r²SCAN+rVV10": {"on_each_member's_sign": {"agree": 1, "disagree": 1, "too_close_to_tell": 1}, "on_each_pair's_order": {"agree": 3, "disagree": 0}, "mean_difference": 0.42, "mean_absolute_difference_as_percent_of_the_mean_size": 74.6, "mean_absolute_difference_in_changes_between_members_as_percent_of_their_mean_size": 5.3}, "optB88-vdW against r²SCAN+rVV10": {"on_each_member's_sign": {"agree": 2, "disagree": 0, "too_close_to_tell": 1}, "on_each_pair's_order": {"agree": 3, "disagree": 0}, "mean_difference": 0.0633, "mean_absolute_difference_as_percent_of_the_mean_size": 13.6, "mean_absolute_difference_in_changes_between_members_as_percent_of_their_mean_size": 9.2}, "HSE06-D3(BJ) against r²SCAN+rVV10": {"on_each_member's_sign": {"agree": 2, "disagree": 0, "too_close_to_tell": 1}, "on_each_pair's_order": {"agree": 3, "disagree": 0}, "mean_difference": 0.233, "mean_absolute_difference_as_percent_of_the_mean_size": 41.4, "mean_absolute_difference_in_changes_between_members_as_percent_of_their_mean_size": 9.2}, "ωB97M-V against r²SCAN+rVV10": {"on_each_member's_sign": {"agree": 1, "disagree": 0, "too_close_to_tell": 1}, "on_each_pair's_order": {"agree": 1, "disagree": 0}, "mean_difference": 0.03, "mean_absolute_difference_as_percent_of_the_mean_size": 23.4, "mean_absolute_difference_in_changes_between_members_as_percent_of_their_mean_size": 23.4}}}]}